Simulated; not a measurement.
{"material": "C2/m As₂Te₃(100) on P4₂/mbc SeO₂(100)", "family": "junctions of semiconductors and insulators", "design": {"substrate": "SeO2", "film": "As2Te3", "fit": 1}, "method": "One abrupt interface between two stoichiometric slabs in vacuum, at 0 K, with the film strained to the substrate. Each crystal was relaxed beforehand in r²SCAN+rVV10 in VASP. The learned potential PET-MAD ranked its faces and endings, and with D3 chose the arrangement, and but for a ferromagnet set the film's thinning and inner displacements and each slab's far face, which DFT holds as they are. r²SCAN+rVV10 in our DFT code (PAW, 480 eV, dipole correction) relaxed up to 6 Å on each side of the interface, and the same atoms of each slab alone, for up to three pairs of endings. The values are those of the pair with the highest work of separation less what its two cuts cost in the potential. Band edges are those of the unstrained bulk crystals in HSE06, plus any spin–orbit shift from r²SCAN in VASP, lined up by the atoms' potentials in each slab's middle, and followed to the interface along any field there.", "check_against_measurements": {"summary": "The valence offsets were compared with published measurements on 103 pairs, whatever face was measured, and the conduction offsets on 40, many of them derived from measured gaps. They were 0.91 and 0.93 eV off (root mean square). Half of the valence offsets were within 0.38 eV, but 19 missed by over 1 eV, and the worst by 3.9 eV. Sorted afterwards, those with a face that is said to be made neutral by a partly filled plane, or with a warning of a field, did no better than predicting no change, and those with a gap of over 6 eV were about 1.2 eV off. The work and the dipole are unchecked. About a fifth of the library was added after this comparison: most of its magnets, ordered alloys and semimetals, every crystal of over 24 atoms, and those with Pr, Nd or a noble gas.", "properties": {"valence offset": {"bar": "missed, with a mean error in a change of 0.92 eV, against a bar of 0.35 and 1.76 for predicting no change", "least_change_taken_as_resolved": "0.95 eV"}, "conduction offset": {"bar": "missed, with a mean error in a change of 0.70 eV, against a bar of 0.35 and 1.42 for predicting no change", "least_change_taken_as_resolved": "0.95 eV"}}}, "known_limit": "Our DFT code often warns that a k-mesh, which is shifted off Γ, lacks the crystal's symmetry. For 107 bulk crystals with that warning, the HSE06 gaps were within 0.1 eV of VASP's. Its effect on the slabs is untested.", "warnings": ["Spin–orbit coupling may close or invert As₂Te₃'s gap, which these edges don't allow for, so they may be out by a few tenths of an eV.", "Nothing tests whether the two crystals would react, or whether this interface could be grown. Other faces, endings or oxygen contents can give very different values."], "substrate": {"formula": "SeO2", "space_group": "P4_2/mbc", "lattice_lengths_A": [8.244, 8.244, 5.059], "face": "(100)", "cells_in_the_ending": 1, "outer_planes_before_relaxing": "O, SeO₂ at 1.6 Å, SeO at 2.1 Å, SeO at 3.1 Å", "hse06_gap_eV": 5.02, "spin_orbit_coupling_included": true, "bare_ionisation_energy_eV": 9.13, "bare_electron_affinity_eV": 4.11}, "film": {"formula": "As2Te3", "space_group": "C2/m", "lattice_lengths_A": [14.653, 4.022, 10.022], "face": "(100)", "cells_in_the_ending": 1, "outer_planes_before_relaxing": "Te, AsTe at 1.3 Å, AsTe at 2.6 Å", "hse06_gap_eV": 0.67, "spin_orbit_coupling_included": true, "bare_ionisation_energy_eV": 4.91, "bare_electron_affinity_eV": 4.24}, "fit": "2 cells of As₂Te₃(100) on 2 of SeO₂(100), with [010] along [010], in 83.4 Å² and 200 atoms; the film is strained by +2.5% and +1.0% in the plane and −0.6% along its normal", "values": {"valence_offset_eV": 4.01, "conduction_offset_eV": -0.34, "work_of_separation_J_per_m2": 0.18, "shortest_distance_across_A": 3.09, "interface_dipole_eV": -0.2, "alignment": "straddling (type I), with the lower conduction edge in As₂Te₃ and the higher valence edge in As₂Te₃"}, "standard_errors": {}, "definitions": {"valence_offset_eV": "The film's valence edge less the substrate's.", "conduction_offset_eV": "The film's conduction edge less the substrate's.", "work_of_separation_J_per_m2": "The energy to part the interface into two relaxed slabs, with the film still strained.", "shortest_distance_across_A": "The shortest distance between an atom of the substrate and one of the film.", "interface_dipole_eV": "How far joining raises the film's levels against the substrate's, from where a common vacuum level puts them."}, "search": ["the learned potential PET-MAD, with D3's dispersion, relaxed 32 placings, and has a work of separation of 0.33 J/m² for this one", "SeO₂ ends, before relaxing and in one cell of its face, in O, SeO₂ at 1.6 Å, SeO at 2.1 Å, SeO at 3.1 Å", "As₂Te₃ ends, before relaxing and in one cell of its face, in Te, AsTe at 1.3 Å, AsTe at 2.6 Å"], "other_endings": [], "bonding": "shortest distance across 3.09 Å (Te–O, the film's atom first); contacts within 1.17 times their covalent radii and 0.7 Å of both atoms' shortest: none", "structure": {"cell_A": [[0.0, 8.244, 0.0], [-10.118, 0.0, 0.0], [0.0, 0.0, 64.8]], "symbols": "O Se O O O Se Se O O O Se O O Se O O O Se Se O O O Se O O Se O O O Se Se O O O Se O O Se O O O Se Se O O O Se O O Se O O O Se Se O O O Se O O Se O O O Se Se O O O Se O O Se O O O Se Se O O O Se O O Se O O O Se Se O O O Se O O Se O O O Se Se O O O Se O O Se O O O Se Se O O O Se O Te As Te As Te Te As Te As Te Te As Te As Te Te As Te As Te Te As Te As Te Te As Te As Te Te As Te As Te Te As Te As Te Te As Te As Te Te As Te As Te Te As Te As Te Te As Te As Te Te As Te As Te Te As Te As Te Te As Te As Te Te As Te As Te", "substrate_atoms": 120, "positions_from_the_learned_potential_A": [[-5.07, 2.52, 6.77], [-5.07, 2.3, 8.35], [-3.81, 0.96, 8.53], [-1.26, 0.95, 8.55], [-2.52, 3.68, 8.7], [-2.53, 5.26, 9.06], [-2.54, 1.07, 9.77], [-2.55, 7.72, 10.23], [-1.25, 5.26, 10.32], [-3.85, 5.24, 10.27], [-5.07, 6.59, 10.45], [-5.06, 1.47, 11.12], [-5.05, 6.76, 12.06], [-5.06, 1.72, 12.72], [-3.79, 3.01, 12.78], [-1.27, 3.02, 12.78], [-2.53, 0.5, 13.07], [-2.53, 7.13, 13.35], [-2.53, 3.01, 14.07], [-2.53, 4.62, 14.35], [-1.26, 7.11, 14.64], [-3.79, 7.11, 14.64], [-5.06, 5.82, 14.66], [-5.06, 2.7, 15.27], [-5.06, 5.54, 16.27], [-5.06, 2.42, 16.89], [-3.79, 1.13, 16.9], [-1.26, 1.13, 16.9], [-2.53, 3.62, 17.19], [-2.53, 5.24, 17.47], [-2.53, 1.11, 18.19], [-2.53, 7.74, 18.48], [-1.26, 5.25, 18.76], [-3.79, 5.25, 18.76], [-5.06, 6.54, 18.78], [-5.06, 1.42, 19.39], [-5.06, 6.83, 20.4], [-5.06, 1.7, 21.01], [-3.79, 2.99, 21.02], [-1.26, 2.99, 21.02], [-2.53, 0.5, 21.31], [-2.53, 7.13, 21.6], [-2.53, 3.01, 22.31], [-2.53, 4.61, 22.63], [-1.27, 7.13, 22.91], [-3.79, 7.13, 22.9], [-5.05, 5.85, 22.93], [-5.02, 2.62, 23.65], [-5.05, 5.57, 24.54], [-5.02, 2.48, 25.25], [-3.75, 1.18, 25.45], [-1.16, 1.1, 25.64], [-2.44, 3.67, 25.5], [-2.45, 5.25, 25.9], [-2.53, 1.22, 26.77], [-2.58, 7.91, 27.23], [-1.24, 5.19, 27.22], [-3.77, 5.18, 27.13], [-5.05, 6.47, 27.15], [-5.15, 6.69, 28.76], [-0.02, 2.52, 6.77], [-0.01, 2.3, 8.35], [-8.87, 0.96, 8.53], [-6.32, 0.95, 8.55], [-7.58, 3.68, 8.7], [-7.59, 5.26, 9.06], [-7.6, 1.07, 9.77], [-7.61, 7.72, 10.23], [-6.31, 5.26, 10.32], [-8.91, 5.24, 10.27], [-0.01, 6.59, 10.45], [-0.0, 1.47, 11.12], [-10.11, 6.76, 12.06], [-0.0, 1.72, 12.72], [-8.85, 3.01, 12.78], [-6.33, 3.02, 12.78], [-7.59, 0.5, 13.07], [-7.59, 7.13, 13.35], [-7.59, 3.01, 14.07], [-7.59, 4.62, 14.35], [-6.32, 7.11, 14.64], [-8.85, 7.11, 14.64], [0.0, 5.82, 14.66], [0.0, 2.7, 15.27], [0.0, 5.54, 16.27], [0.0, 2.42, 16.89], [-8.85, 1.13, 16.9], [-6.32, 1.13, 16.9], [-7.59, 3.62, 17.19], [-7.59, 5.24, 17.47], [-7.59, 1.11, 18.19], [-7.59, 7.74, 18.48], [-6.32, 5.25, 18.76], [-8.85, 5.25, 18.76], [0.0, 6.54, 18.78], [0.0, 1.42, 19.39], [0.0, 6.83, 20.4], [0.0, 1.7, 21.01], [-8.85, 2.99, 21.02], [-6.32, 2.99, 21.02], [-7.59, 0.5, 21.31], [-7.59, 7.13, 21.6], [-7.59, 3.01, 22.31], [-7.59, 4.61, 22.63], [-6.33, 7.13, 22.9], [-8.85, 7.13, 22.91], [-0.01, 5.86, 22.96], [-0.11, 2.61, 23.66], [-10.12, 5.59, 24.58], [-10.1, 2.48, 25.26], [-8.84, 1.15, 25.29], [-6.23, 1.1, 25.43], [-7.6, 3.62, 25.42], [-7.61, 5.22, 25.76], [-7.6, 1.13, 26.56], [-7.61, 7.78, 26.91], [-6.28, 5.16, 26.97], [-8.81, 5.16, 27.1], [-10.06, 6.47, 27.35], [-9.98, 6.63, 28.95], [-8.73, 4.55, 58.03], [-7.4, 2.49, 56.83], [-1.93, 6.61, 56.65], [-0.31, 4.55, 55.52], [-5.06, 4.54, 55.26], [-8.57, 6.61, 54.48], [-3.23, 2.49, 54.22], [-1.61, 4.55, 53.1], [-6.31, 4.53, 52.95], [-4.97, 2.5, 51.75], [-9.27, 6.58, 50.77], [-7.93, 4.56, 49.56], [-2.52, 4.54, 49.39], [-0.89, 6.61, 48.29], [-5.7, 6.6, 48.03], [-9.15, 4.52, 47.23], [-3.84, 4.52, 46.98], [-2.21, 6.59, 45.87], [-6.91, 6.59, 45.69], [-5.57, 4.56, 44.5], [-9.87, 4.51, 43.51], [-8.53, 2.49, 42.3], [-3.11, 6.6, 42.13], [-1.48, 4.54, 41.03], [-6.3, 4.54, 40.77], [-9.75, 6.58, 39.98], [-4.44, 2.46, 39.72], [-2.81, 4.53, 38.62], [-7.51, 4.53, 38.44], [-6.16, 2.5, 37.24], [-0.35, 6.58, 36.25], [-9.19, 4.53, 34.97], [-3.75, 4.51, 34.93], [-2.17, 6.58, 33.73], [-6.93, 6.58, 33.51], [-0.37, 4.56, 32.69], [-5.1, 4.53, 32.46], [-3.45, 6.57, 31.34], [-8.16, 6.59, 31.18], [-6.8, 4.46, 30.07], [-8.73, 0.43, 58.03], [-7.4, 6.61, 56.83], [-1.93, 2.49, 56.65], [-0.31, 0.43, 55.52], [-5.06, 0.42, 55.26], [-8.57, 2.49, 54.48], [-3.23, 6.61, 54.22], [-1.61, 0.42, 53.1], [-6.31, 0.41, 52.95], [-4.97, 6.62, 51.75], [-9.27, 2.45, 50.77], [-7.93, 0.43, 49.56], [-2.52, 0.41, 49.39], [-0.89, 2.48, 48.29], [-5.7, 2.48, 48.03], [-9.15, 0.4, 47.23], [-3.84, 0.4, 46.98], [-2.21, 2.47, 45.87], [-6.91, 2.47, 45.69], [-5.57, 0.44, 44.5], [-9.87, 0.39, 43.51], [-8.53, 6.62, 42.3], [-3.11, 2.47, 42.13], [-1.48, 0.42, 41.03], [-6.3, 0.42, 40.77], [-9.75, 2.46, 39.98], [-4.44, 6.58, 39.72], [-2.81, 0.41, 38.62], [-7.51, 0.41, 38.44], [-6.16, 6.62, 37.24], [-0.35, 2.45, 36.25], [-9.19, 0.38, 34.97], [-3.75, 0.42, 34.93], [-2.18, 2.47, 33.78], [-6.9, 2.46, 33.6], [-0.37, 0.36, 32.69], [-5.08, 0.4, 32.49], [-3.49, 2.46, 31.34], [-8.15, 2.47, 31.29], [-6.8, 0.5, 30.09]], "relaxed_positions_A": [[-5.07, 2.52, 6.77], [-5.07, 2.3, 8.35], [-3.81, 0.96, 8.53], [-1.26, 0.95, 8.55], [-2.52, 3.68, 8.7], [-2.53, 5.26, 9.06], [-2.54, 1.07, 9.77], [-2.55, 7.72, 10.23], [-1.25, 5.26, 10.32], [-3.85, 5.24, 10.27], [-5.07, 6.59, 10.45], [-5.06, 1.47, 11.12], [-5.05, 6.76, 12.06], [-5.06, 1.72, 12.72], [-3.79, 3.01, 12.78], [-1.27, 3.02, 12.78], [-2.53, 0.5, 13.07], [-2.53, 7.13, 13.35], [-2.53, 3.01, 14.07], [-2.53, 4.62, 14.35], [-1.26, 7.11, 14.64], [-3.79, 7.11, 14.64], [-5.06, 5.82, 14.66], [-5.06, 2.7, 15.27], [-5.06, 5.54, 16.27], [-5.06, 2.42, 16.89], [-3.79, 1.13, 16.9], [-1.26, 1.13, 16.9], [-2.53, 3.62, 17.19], [-2.53, 5.24, 17.47], [-2.53, 1.11, 18.19], [-2.53, 7.74, 18.48], [-1.26, 5.25, 18.76], [-3.79, 5.25, 18.76], [-5.06, 6.54, 18.78], [-5.06, 1.42, 19.39], [-5.06, 6.83, 20.4], [-5.06, 1.7, 21.01], [-3.79, 2.99, 21.02], [-1.26, 2.99, 21.02], [-2.53, 0.5, 21.31], [-2.53, 7.13, 21.6], [-2.53, 3.01, 22.31], [-2.53, 4.61, 22.6], [-1.27, 7.12, 22.89], [-3.8, 7.11, 22.87], [-5.06, 5.81, 22.88], [-5.12, 2.59, 23.61], [-5.05, 5.48, 24.47], [-5.04, 2.45, 25.23], [-3.76, 1.17, 25.3], [-1.15, 1.07, 25.47], [-2.46, 3.58, 25.42], [-2.46, 5.18, 25.83], [-2.52, 1.14, 26.61], [-2.56, 7.8, 26.97], [-1.24, 5.1, 27.11], [-3.78, 5.12, 27.02], [-5.03, 6.48, 27.03], [-5.08, 6.82, 28.59], [-0.02, 2.52, 6.77], [-0.01, 2.3, 8.35], [-8.87, 0.96, 8.53], [-6.32, 0.95, 8.55], [-7.58, 3.68, 8.7], [-7.59, 5.26, 9.06], [-7.6, 1.07, 9.77], [-7.61, 7.72, 10.23], [-6.31, 5.26, 10.32], [-8.91, 5.24, 10.27], [-0.01, 6.59, 10.45], [-0.0, 1.47, 11.12], [-10.11, 6.76, 12.06], [-0.0, 1.72, 12.72], [-8.85, 3.01, 12.78], [-6.33, 3.02, 12.78], [-7.59, 0.5, 13.07], [-7.59, 7.13, 13.35], [-7.59, 3.01, 14.07], [-7.59, 4.62, 14.35], [-6.32, 7.11, 14.64], [-8.85, 7.11, 14.64], [0.0, 5.82, 14.66], [0.0, 2.7, 15.27], [0.0, 5.54, 16.27], [0.0, 2.42, 16.89], [-8.85, 1.13, 16.9], [-6.32, 1.13, 16.9], [-7.59, 3.62, 17.19], [-7.59, 5.24, 17.47], [-7.59, 1.11, 18.19], [-7.59, 7.74, 18.48], [-6.32, 5.25, 18.76], [-8.85, 5.25, 18.76], [0.0, 6.54, 18.78], [0.0, 1.42, 19.39], [0.0, 6.83, 20.4], [0.0, 1.7, 21.01], [-8.85, 2.99, 21.02], [-6.32, 2.99, 21.02], [-7.59, 0.5, 21.31], [-7.59, 7.13, 21.6], [-7.59, 3.01, 22.31], [-7.59, 4.61, 22.6], [-6.33, 7.11, 22.88], [-8.85, 7.12, 22.88], [-0.0, 5.83, 22.92], [-0.07, 2.62, 23.59], [-10.11, 5.54, 24.51], [-10.07, 2.43, 25.2], [-8.82, 1.15, 25.22], [-6.19, 1.06, 25.52], [-7.56, 3.55, 25.39], [-7.59, 5.16, 25.74], [-7.62, 1.06, 26.59], [-7.67, 7.7, 26.8], [-6.28, 5.13, 26.93], [-8.83, 5.07, 27.01], [-10.07, 6.41, 27.24], [-10.03, 6.62, 28.82], [-8.78, 4.64, 58.1], [-7.46, 2.58, 56.9], [-1.98, 6.7, 56.72], [-0.37, 4.64, 55.59], [-5.11, 4.63, 55.33], [-8.62, 6.7, 54.56], [-3.28, 2.58, 54.3], [-1.66, 4.64, 53.17], [-6.37, 4.62, 53.02], [-5.02, 2.59, 51.82], [-9.32, 6.67, 50.84], [-7.98, 4.65, 49.63], [-2.57, 4.63, 49.46], [-0.94, 6.7, 48.36], [-5.75, 6.69, 48.1], [-9.21, 4.61, 47.3], [-3.89, 4.61, 47.05], [-2.26, 6.68, 45.94], [-6.96, 6.68, 45.77], [-5.62, 4.65, 44.57], [-9.92, 4.6, 43.58], [-8.58, 2.58, 42.37], [-3.17, 6.69, 42.2], [-1.54, 4.63, 41.1], [-6.35, 4.63, 40.85], [-9.8, 6.67, 40.05], [-4.49, 2.55, 39.79], [-2.86, 4.62, 38.69], [-7.56, 4.62, 38.51], [-6.22, 2.59, 37.31], [-0.4, 6.67, 36.33], [-9.18, 4.6, 35.08], [-3.75, 4.61, 34.99], [-2.14, 6.65, 33.84], [-6.95, 6.67, 33.61], [-0.35, 4.63, 32.77], [-5.12, 4.6, 32.59], [-3.5, 6.66, 31.47], [-8.19, 6.66, 31.31], [-6.83, 4.56, 30.17], [-8.78, 0.52, 58.1], [-7.46, 6.7, 56.9], [-1.98, 2.58, 56.72], [-0.37, 0.52, 55.59], [-5.11, 0.51, 55.33], [-8.62, 2.58, 54.56], [-3.28, 6.7, 54.3], [-1.66, 0.51, 53.17], [-6.37, 0.5, 53.02], [-5.02, 6.71, 51.82], [-9.32, 2.54, 50.84], [-7.98, 0.52, 49.63], [-2.57, 0.5, 49.46], [-0.94, 2.57, 48.36], [-5.75, 2.57, 48.1], [-9.21, 0.49, 47.3], [-3.89, 0.49, 47.05], [-2.26, 2.56, 45.94], [-6.96, 2.56, 45.77], [-5.62, 0.53, 44.57], [-9.92, 0.48, 43.58], [-8.58, 6.71, 42.37], [-3.17, 2.56, 42.2], [-1.54, 0.51, 41.1], [-6.35, 0.51, 40.85], [-9.8, 2.55, 40.05], [-4.49, 6.67, 39.79], [-2.86, 0.5, 38.69], [-7.56, 0.5, 38.51], [-6.22, 6.71, 37.31], [-0.4, 2.54, 36.33], [-9.18, 0.47, 35.08], [-3.76, 0.49, 34.98], [-2.15, 2.55, 33.87], [-6.93, 2.54, 33.7], [-0.35, 0.48, 32.78], [-5.08, 0.49, 32.6], [-3.5, 2.55, 31.45], [-8.19, 2.57, 31.39], [-6.86, 0.59, 30.13]], "largest_force_eV_per_A": 0.083}, "run_times": ["structure search with the learned potential PET-MAD and D3 (200 atoms): 753 s on 16 vCPUs (AMD EPYC).", "r²SCAN+rVV10 potentials and edges of a bulk crystal in our DFT code, 2 runs (10 to 24 atoms): 6 s each on 16 vCPUs (AMD EPYC).", "HSE06 band edges of a bulk crystal in our DFT code, 2 runs (10 to 24 atoms): 14 to 19 s each on 16 vCPUs (AMD EPYC).", "r²SCAN+rVV10 relaxation of a slab in our DFT code, 3 runs (80 to 200 atoms): 103 to 1,073 s each on 16 vCPUs (AMD EPYC).", "r²SCAN+rVV10 single point of a slab in our DFT code, 3 runs (80 to 200 atoms): 63 to 983 s each on 16 vCPUs (AMD EPYC, Intel Xeon)."]}